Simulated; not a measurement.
{"formula": "Rb3NaIr2O9", "space_group": "P6_3/mmc", "property": "Bader charges", "method": {"name": "r²SCAN, with Bader's analysis of the density", "program": "our DFT code", "known_error": "In our tests on over 100 crystals, our DFT code's and VASP's mean charges of an element differed by 0.01 e in the median, and by about 0.3 e at most, in perchlorates, where our DFT code's match a calculation with all the electrons."}, "notes": ["Sites are numbered by element in the order of the structure's list, and are given only where an element's atoms differ by 0.05 e or more.", "A Bader charge is not an oxidation state: in a salt it's usually smaller, and in an alloy it also counts how the atoms share the space.", "Our own script averages the atoms' charges, and gives any maximum of the density on a bond between two like atoms of a non-metal or metalloid to those atoms.", "Electrons between the atoms, as in an electride, count as an atom's unless the density has a maximum there.", "The values leave out spin–orbit coupling.", "The remaining notes are on the crystal's structure and ground state.", "Without a U, r²SCAN can turn an insulating oxide or halide with moments into a metal.", "The magnetic orders were compared without spin–orbit coupling, which is strong on Ir, and can change which is lowest.", "r²SCAN can give a metal moments that are too large, or that the real one lacks, and can choose the wrong order."], "caution": "The crystal's structure or ground state is in some doubt; see the notes after the results.", "structure": {"cell": {"a": 6.113, "c": 14.455}, "sites": [["Rb", "2b", 0, 0, 0.25], ["Rb", "4f", "1/3", "2/3", 0.0992], ["Na", "2a", 0, 0, 0], ["Ir", "4f", "1/3", "2/3", 0.6518], ["O", "6h", 0.5326, 0.0652, 0.25], ["O", "12k", 0.1841, 0.3682, 0.5903]], "relaxed_in": "r²SCAN", "starting_structure": "a guess, made by putting other elements into another crystal's structure, and relaxing or resizing it with learned potentials"}, "values": {"mean_charges_e": {"Rb": 0.88, "Na": 0.9, "Ir": 2.36, "O": -0.92}, "charges_of_unlike_sites_e": {"O1": -0.99, "O2": -0.88}, "mean_basin_volumes_Å3": {"Rb": 23.8, "Na": 8.0, "Ir": 10.3, "O": 14.9}}, "ground_state": {"method": "r²SCAN", "program": "our DFT code", "energy_above_hull_meV_per_atom": 0, "magnetic_order": "antiferromagnetic"}, "notes_on_the_results": {"notes": ["The remaining notes are on the crystal's structure and ground state.", "The Ir ions lie on a symmetry axis and, by a rough count from the net moment, may have their d level partly filled. Uniform strains that split it led to no clearly lower state, but no run started from a Jahn–Teller distortion that alternates from ion to ion. So r²SCAN could have missed a gap that needs such a distortion, or an order of the orbitals or charges.", "The ground state's Fermi level lies about 0.1 eV above a gap of about 0.3 eV, with 2 electrons between them for every 30 atoms."]}, "run_times": {"this_property": ["Our DFT code, r²SCAN single point with Bader charges (30 atoms, 256 k-points, spin-polarised): 1.7 min on 16 vCPUs (Intel Xeon)."]}}